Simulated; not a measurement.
{"property": "how strain changes a point defect's energies", "host": "monoclinic ZrO2", "formula": "ZrO2", "defect": "a vacancy of O paired with a vacancy of Zr", "symbol": "v_O–v_Zr", "method": "Plane-wave PAW DFT, in a supercell of 144 sites with one k-point away from Γ, Gaussian smearing of 0.01 eV and no symmetry, at 0 K and without vibrations, dispersion or spin–orbit coupling. Each charge starts from its own lowest site, structure and spin, which a search of many sites, rebonded shapes and random moves had found in r²SCAN and HSE06, without strain and with an older build. HSE06 relaxed the atoms to 0.005 eV/Å without strain, and to 0.01 at each strain of the series. DD-r²SCAN and r²SCAN each moved the atoms again, without strain. Each method has its own lattice and elastic constants, and its cutoff's middle is 510 eV in HSE06, 570 eV in DD-r²SCAN and 570 eV in r²SCAN. DD-r²SCAN is a dielectric-dependent global hybrid on r²SCAN, whose 20.6% of exact exchange is the inverse of r²SCAN's optical permittivity. Each relaxed cell was searched for lower electronic states, with an open shell's net spin held. A strained one starts from the unstrained structure and magnetic order, so another form may come lower under strain. Dipoles come from the stress less the perfect supercell's, averaged over the defect's own symmetry. Charged formation energies have Kumagai and Oba's correction, with r²SCAN's static permittivity and its slope in the strain. Their dipoles take the band edge's own slope, in place of the program's estimated offset.", "known_error": "Against measurements, and as a share of their mean size, HSE06 missed the volumes of 12 dopants in Si, Ge, GaAs and diamond by 20% on average, the pressure shifts of 16 levels in Si, Ge, GaAs and InP by 19%, and the traceless dipoles of 6 defects in Si and diamond by 26%, with every clear sign right. Most of those levels' shifts are largely the band's own. No other host was checked, and so no oxide or nitride.", "definitions": "Strain and stress are positive in tension. The conventional cell's a lies along x and its b in the plane of x and y, and tensors are listed as xx, yy, zz, yz, xz and xy. The elastic dipole is minus the formation energy's slope in the strain, with the atoms' chemical potentials fixed. The relaxation volume is that energy's slope in the pressure, where 1 Å³ is 6.24 meV/GPa. It's the crystal's change of volume at a fixed number of sites. An atom's listed neighbours are only its nearest, and may leave out bonds that are over about a tenth longer. So these volumes and the series leave out the new site that a vacancy's atom may take elsewhere, which its formation volume and enthalpy would include. A charged defect's values depend on where its electrons go, and have the Fermi level tied to the valence band's top unless they name the conduction band. Where a strain splits either edge, dipoles and slopes take its mean, while the series takes the highest valence state and the lowest conduction one. Under biaxial strain the crystal is a film on the named plane with a free face, and under uniaxial stress a bar along the named direction with free sides, both by linear elasticity. The values hold only for the printed form and its copies under the host's symmetry. Any form on an unlike site or along an unlike bond wasn't strained, though it can lie close in energy and have slopes of the other sign.", "notes": ["By the search it can also take the charge 0, +1 and +2, at which it wasn't strained.", "All the methods share a supercell and k-point that needn't have the host's symmetry. Where an unpaired electron has nearly equal orbitals to choose from, that can pick one or turn the dipole."], "host_crystal": {"space_group": "P2_1/c", "a_b_c_Å": {"HSE06": [5.15, 5.197, 5.323], "DD-r²SCAN": [5.135, 5.199, 5.305], "r²SCAN": [5.153, 5.225, 5.33]}, "β_in_HSE06_degrees": 99.6, "volume_per_atom_Å3": {"HSE06": 11.71, "DD-r²SCAN": 11.65, "r²SCAN": 11.8}, "bulk_modulus_GPa": {"HSE06": 203, "DD-r²SCAN": 185, "r²SCAN": 176}, "elastic_constants_in_HSE06_GPa": {"C11": 344, "C12": 177, "C13": 107, "C15": 45, "C22": 393, "C23": 170, "C25": -6, "C33": 293, "C35": 1, "C44": 87, "C46": -10, "C55": 92, "C66": 130}, "band_gap_eV": {"HSE06": 5.3, "DD-r²SCAN": 6.02, "r²SCAN": 4.15}, "gap_under_pressure_meV_per_GPa": {"HSE06": -3.6, "DD-r²SCAN": 1.9, "r²SCAN": 0.8}, "dipole_to_add_per_unit_charge_for_the_conduction_band_in_HSE06_eV": [0.1, 3.7, -3.5, 0.0, -2.1, 0.0]}, "states": [{"charge": -2, "net_spin_μB": 0, "structure_in_HSE06": {"point_group_within_0.1_Å": "1", "in_words": "A site of Zr, which in the perfect crystal has 7 neighbours at a mean 2.15 Å, is empty, with 6 O at 2.14 to 2.49 Å from its middle. A site of O, which in the perfect crystal has 3 neighbours at a mean 2.08 Å, is empty, with 2 Zr at 2.25 to 2.27 Å from its middle. The host's other largest moves are O by 0.41 Å.", "nearest_atoms_Å": ["O 0.37 -2.13 -0.89", "O 2.79 0.95 0.95", "Zr 2.12 2.18 -0.65", "O -0.10 -1.23 1.89", "Zr 1.53 -0.27 2.19", "O -1.64 1.01 -1.66", "O -2.12 1.11 1.16", "O -2.66 -1.80 1.03", "O -2.16 -1.74 -1.90"]}, "elastic_dipole_eV": {"HSE06": [9.0, 4.1, -1.3, -0.9, -2.3, 0.4], "DD-r²SCAN": [9.8, 3.6, 1.3, -1.1, -2.6, 0.6], "r²SCAN": [9.1, 2.9, 0.8, -0.9, -2.2, 0.6]}, "relaxation_volume_Å3": {"HSE06": 3.1, "DD-r²SCAN": 4.9, "r²SCAN": 4.6}, "relaxation_volume_with_the_Fermi_level_at_the_conduction_band_Å3": {"HSE06": 4.3, "DD-r²SCAN": 4.3, "r²SCAN": 4.4}, "slopes_of_the_formation_energy": {"meV_per_%_of_biaxial_strain": {"(0 0 1)": {"HSE06": -152, "DD-r²SCAN": -129, "r²SCAN": -120}}, "meV_per_%_of_strain_under_uniaxial_stress": {"[1 0 0]": {"HSE06": -87, "DD-r²SCAN": -96, "r²SCAN": -91}}}}, {"charge": -3, "net_spin_μB": 1, "structure_in_HSE06": {"point_group_within_0.04_Å": "1", "in_words": "A site of Zr, which in the perfect crystal has 7 neighbours at a mean 2.15 Å, is empty, with 6 O at 2.17 to 2.47 Å from its middle. A site of O, which in the perfect crystal has 3 neighbours at a mean 2.08 Å, is empty, with 2 Zr at 2.12 to 2.19 Å from its middle. The host's other largest moves are O by 0.30 Å. The largest moments, in μB, are 0.42 on Zr and 0.32 on Zr.", "nearest_atoms_Å": ["Zr 2.37 -1.88 -0.08", "O 1.26 1.86 0.62", "Zr -0.18 -1.41 -2.30", "O 0.26 -0.12 2.27", "O -1.34 2.36 -1.20", "O -1.74 -0.41 -1.39", "O -1.85 2.44 1.65", "O -2.38 -0.48 1.50"]}, "elastic_dipole_eV": {"HSE06": [14.7, 2.5, 0.2, -0.3, -1.4, -0.1], "DD-r²SCAN": [16.9, 2.0, 5.1, -0.4, -2.2, 0.0], "r²SCAN": [15.7, 1.7, 4.3, -0.3, -1.8, 0.0]}, "relaxation_volume_Å3": {"HSE06": 5.2, "DD-r²SCAN": 9.3, "r²SCAN": 8.8}, "relaxation_volume_with_the_Fermi_level_at_the_conduction_band_Å3": {"HSE06": 6.9, "DD-r²SCAN": 8.4, "r²SCAN": 8.4}, "slopes_of_the_formation_energy": {"meV_per_%_of_biaxial_strain": {"(0 0 1)": {"HSE06": -176, "DD-r²SCAN": -146, "r²SCAN": -138}}, "meV_per_%_of_strain_under_uniaxial_stress": {"[1 0 0]": {"HSE06": -144, "DD-r²SCAN": -171, "r²SCAN": -158}}}}], "levels": [{"transition": "(-2/-3)", "notes": ["These charges' lowest forms are different centres, on unlike sites, along unlike axes or with their parts exchanged. So this level and its shifts hold only if the defect can move from one to the other."], "above_the_valence_band_eV": {"HSE06": 4.98, "DD-r²SCAN": 5.32, "r²SCAN": 4.13}, "growth_of_its_distance_from_the_valence_band_meV_per_GPa": {"HSE06": 13, "DD-r²SCAN": 27, "r²SCAN": 26}, "growth_of_its_distance_from_the_conduction_band_meV_per_GPa": {"HSE06": -17, "DD-r²SCAN": -26, "r²SCAN": -25}}], "agreement_of_the_methods": "Each of the defect's volumes and slopes has 3 methods. Of the 10 that aren't close to zero, they agree on every sign, and their range is a median 21% of the largest size. They agree on the order of the charges' volumes.", "series_in_HSE06": {"hydrostatic_pressure": {"volume_change_%": [-1.5, 0.0, 1.5], "pressure_GPa": [2.91, 0.0, -3.05], "band_gap_eV": [5.294, 5.296, 5.311], "charge_-2": {"change_in_formation_energy_meV": [72, 0, -57], "mean_distance_from_an_empty_site_of_Zr_to_its_neighbours_Å": [2.33, 2.351, 2.376], "mean_distance_from_an_empty_site_of_O_to_its_neighbours_Å": [2.253, 2.262, 2.275]}, "charge_-3": {"change_in_formation_energy_meV": [128, 0, -82], "mean_distance_from_an_empty_site_of_Zr_to_its_neighbours_Å": [2.331, 2.354, 2.382], "mean_distance_from_an_empty_site_of_O_to_its_neighbours_Å": [2.142, 2.155, 2.172]}, "(-2/-3)_between_different_centres_above_the_valence_band_eV": [5.034, 4.978, 4.954]}, "biaxial_strain_on_(0 0 1)": {"strain_%": [-2.0, -1.0, 0.0, 1.0, 2.0], "stress_GPa": [-8.19, -4.09, 0.0, 3.97, 7.74], "volume_change_per_unit_strain": 1.05, "band_gap_eV": [5.553, 5.396, 5.296, 5.226, 5.17], "rise_of_the_valence_top_beyond_its_mean_slope_meV": [-42, -12, 0, -10, -36], "charge_-2": {"change_in_formation_energy_meV": [292, 152, 0, -156, -323], "mean_distance_from_an_empty_site_of_Zr_to_its_neighbours_Å": [2.315, 2.332, 2.351, 2.37, 2.389], "mean_distance_from_an_empty_site_of_O_to_its_neighbours_Å": [2.232, 2.247, 2.262, 2.276, 2.289]}, "charge_-3": {"change_in_formation_energy_meV": [340, 174, 0, -170, -339], "mean_distance_from_an_empty_site_of_Zr_to_its_neighbours_Å": [2.314, 2.332, 2.354, 2.376, 2.396], "mean_distance_from_an_empty_site_of_O_to_its_neighbours_Å": [2.128, 2.142, 2.155, 2.167, 2.177]}, "(-2/-3)_between_different_centres_above_the_valence_band_eV": [5.026, 5.0, 4.978, 4.964, 4.962]}, "uniaxial_stress_along_[1 0 0]": {"strain_%": [-1.0, 0.0, 1.0], "stress_GPa": [-2.3, 0.0, 2.43], "volume_change_per_unit_strain": 0.47, "band_gap_eV": [5.296, 5.296, 5.285], "charge_-2": {"change_in_formation_energy_meV": [84, 0, -94], "mean_distance_from_an_empty_site_of_Zr_to_its_neighbours_Å": [2.349, 2.351, 2.355], "mean_distance_from_an_empty_site_of_O_to_its_neighbours_Å": [2.265, 2.262, 2.26]}, "charge_-3": {"change_in_formation_energy_meV": [142, 0, -145], "mean_distance_from_an_empty_site_of_Zr_to_its_neighbours_Å": [2.35, 2.354, 2.361], "mean_distance_from_an_empty_site_of_O_to_its_neighbours_Å": [2.155, 2.155, 2.158]}, "(-2/-3)_between_different_centres_above_the_valence_band_eV": [5.037, 4.978, 4.926]}}, "run_times": ["HSE06 relaxation and search for lower states of the perfect supercell, in the DFT code (144 atoms): 37 s on one H200.", "HSE06 relaxation and search for lower states, in the DFT code, 2 runs (142 atoms): 30 to 35 s each on one H200.", "HSE06 relaxations and searches for lower states under strain of the perfect supercell, in the DFT code, 2 runs (144 atoms): 54 to 107 s each on one H100.", "HSE06 relaxations and searches for lower states under strain of the perfect supercell, in the DFT code (144 atoms): 51 s on one H200.", "HSE06 relaxations and searches for lower states under strain, in the DFT code, 2 runs (142 atoms): 208 to 218 s each on one H200.", "DD-r²SCAN relaxation and search for lower states of the perfect supercell, in the DFT code (144 atoms): 49 s on one H200.", "DD-r²SCAN relaxation and search for lower states, in the DFT code, 2 runs (142 atoms): 42 to 46 s each on one H200.", "r²SCAN relaxation and search for lower states of the perfect supercell, in the DFT code (144 atoms): 147 s on 8 vCPUs (AMD EPYC).", "r²SCAN relaxation and search for lower states, in the DFT code, 2 runs (142 atoms): 159 to 251 s each on 8 vCPUs (AMD EPYC)."]}